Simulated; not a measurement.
{"formula": "Fr3Ca2I2Cl5", "space_group": "I4/mmm", "property": "Bader charges", "method": {"name": "r²SCAN+rVV10, with Bader's analysis of the density", "program": "our DFT code", "known_error": "In our tests on over 100 crystals, our DFT code's and VASP's mean charges of an element differed by 0.01 e in the median, and by about 0.3 e at most, in perchlorates, where our DFT code's match a calculation with all the electrons."}, "notes": ["Sites are numbered by element in the order of the structure's list, and are given only where an element's atoms differ by 0.05 e or more.", "A Bader charge is not an oxidation state: in a salt it's usually smaller, and in an alloy it also counts how the atoms share the space.", "Our own script averages the atoms' charges, and gives any maximum of the density on a bond between two like atoms of a non-metal or metalloid to those atoms.", "The values leave out spin–orbit coupling.", "The remaining notes are on the crystal's structure and ground state.", "Nearly all the compounds of Fr from which the hull is built are copies of like elements' compounds, so a missing competing phase is likelier than usual.", "The gap of a halide in r²SCAN+rVV10 is typically 25 to 35% too narrow, by our tests.", "With spin–orbit coupling a gap in r²SCAN+rVV10 is usually too narrow, so it needn't be nearer the real one than the gap without."], "values": {"mean_charges_e": {"Fr": 0.85, "Ca": 1.58, "I": -0.79, "Cl": -0.83}, "charges_of_unlike_sites_e": {"Fr1": 0.89, "Fr2": 0.84}, "mean_basin_volumes_Å3": {"Fr": 42.8, "Ca": 13.2, "I": 57.5, "Cl": 33.5}}, "structure": {"cell": {"a": 5.446, "c": 29.773}, "sites": [["Fr", "2a", 0, 0, 0], ["Fr", "4e", 0, 0, 0.1736], ["Ca", "4e", 0, 0, 0.4095], ["I", "4e", 0, 0, 0.3046], ["Cl", "2b", 0, 0, 0.5], ["Cl", "8g", 0, 0.5, 0.0883]], "relaxed_in": "r²SCAN+rVV10", "starting_structure": "a guess, made by putting other elements into another crystal's structure, with its cell estimated from like compounds, by learned potentials and a fit to DFT's volumes"}, "ground_state": {"method": "r²SCAN+rVV10", "program": "our DFT code", "energy_above_hull_meV_per_atom": 0, "magnetic_order": "none"}, "run_times": {"this_property": ["Our DFT code, r²SCAN+rVV10 single point with Bader charges (12 atoms, 100 k-points): 67 s on 4 vCPUs (Intel Xeon)."]}}